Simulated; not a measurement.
{"formula": "Ca6IrZn2", "space_group": "P2_1/c", "property": "Bader charges", "method": {"name": "r²SCAN, with Bader's analysis of the density", "program": "our DFT code", "known_error": "In our tests on over 100 crystals, our DFT code's and VASP's mean charges of an element differed by 0.01 e in the median, and by about 0.3 e at most, in perchlorates, where our DFT code's match a calculation with all the electrons."}, "notes": ["A Bader charge is not an oxidation state: in a salt it's usually smaller, and in an alloy it also counts how the atoms share the space.", "Our own script averages the atoms' charges, and gives any maximum of the density on a bond between two like atoms of a non-metal or metalloid to those atoms.", "Electrons between the atoms, as in an electride, count as an atom's unless the density has a maximum there.", "The values leave out spin–orbit coupling."], "structure": {"cell": {"a": 6.732, "b": 8.096, "c": 12.466, "beta": 123.73}, "sites": [["Ca", "4e", 0.1222, 0.0316, 0.2484], ["Ca", "4e", 0.2066, 0.6896, 0.0588], ["Ca", "4e", 0.4028, 0.167, 0.0601], ["Ir", "2a", 0, 0, 0], ["Zn", "4e", 0.3075, 0.116, 0.7416]], "relaxed_in": "r²SCAN", "starting_structure": "a guess, made by putting other elements into a known structure and scaling its cell"}, "values": {"mean_charges_e": {"Ca": 1.16, "Ir": -2.71, "Zn": -2.13}, "mean_basin_volumes_Å3": {"Ca": 20.3, "Ir": 48.0, "Zn": 56.4}}, "ground_state": {"method": "r²SCAN", "program": "our DFT code", "energy_above_hull_meV_per_atom": 71, "magnetic_order": "none"}, "run_times": {"this_property": ["Our DFT code, r²SCAN single point with Bader charges (18 atoms, 160 k-points): 52 s on 16 vCPUs (Intel Xeon)."]}}